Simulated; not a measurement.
{"material": "Pm-3m MgAu(110) on P-3m1 SnS₂(0001)", "family": "metals on semiconductors and insulators", "design": {"substrate": "SnS2", "film": "MgAu", "fit": 1}, "method": "One abrupt interface between two stoichiometric slabs in vacuum, at 0 K, with the film strained to the substrate. Indices are on the axes of each space group's standard setting. Each crystal was relaxed beforehand in r²SCAN+rVV10 in VASP. The learned potential PET-MAD ranked its faces and endings, and with D3 chose the arrangement, and but for magnetic metals and some other magnets set the film's thinning and inner displacements and each slab's far face, which DFT holds as they are. r²SCAN+rVV10 in our DFT code (PAW, 480 eV, dipole correction) relaxed up to 6 Å on each side of the interface, and the same atoms of each slab alone, for up to three pairs of endings. The values are those of the pair with the highest work of separation less the cost of its two cuts, which is the potential's less what the bare slabs gain in DFT. Band edges are those of the unstrained bulk crystals in HSE06, plus any spin–orbit shift from r²SCAN in VASP, lined up by the atoms' potentials in each slab's middle, and followed to the interface along any field there.", "check_against_measurements": {"summary": "The barriers were compared with published measurements on 249 pairs, whatever face was measured and with a pair's two barriers related by its measured gap, and were 0.45 eV off for electrons and 0.53 for holes (root mean square), with the largest misses on wide gaps. Their differences between two substrates under one metal beat predicting none, though for electrons only narrowly without the gaps of over 5 eV, but those between two metals on one substrate didn't: they were 0.44 eV off against 0.38, though 70% of those measured at 0.2 eV or more had the right sign. The works were compared with those of 62 pairs, mostly from liquid drops on ceramics or glass and then raised by 28% (the median by which the solid metals' calculated surface energies exceed their liquids' measured surface tensions), and were 0.76 J/m² too high on average, most of all on nitrides, SiC and diamond, and their differences were worse than predicting none (1.04 against 0.54 J/m²). The dipole is unchecked. Where two metals' barriers were calculated to differ by 0.65 eV or more, the measured difference was typically a third of that, so a ranking of metals is the calculation's, and may not hold in real contacts. The 25 electron barriers that were calculated at 0.6 eV or less, with 1.5 eV or more for holes, were 0.5 eV too low on average. About a fifth of the library was added after this comparison: most of its magnets, ordered alloys and semimetals, every crystal of over 24 atoms, and those with Pr, Nd or a noble gas. Eleven electron barriers with those metals, seven of them Cr's, were then 0.77 eV off, or 0.43 without Cr on BN, which was 2.2 eV too low. Three more were stopped unfinished.", "properties": {"electron barrier": {"bar": "missed, with an error in a change of substrate of 0.63 eV, against a bar of 0.40 and 1.31 for predicting no change", "least_change_taken_as_resolved": "0.65 eV"}, "hole barrier": {"bar": "missed, with an error in a change of substrate of 0.80 eV, against a bar of 0.40 and 1.71 for predicting no change", "least_change_taken_as_resolved": "0.8 eV"}}, "failed": {"a barrier's change between two metals on one substrate": "an error of 0.44 eV, against a bar of 0.40 and 0.38 for predicting no change", "work of separation": "an error in a change of 1.04 J/m², against a bar of 0.45 and 0.54 for predicting no change"}}, "known_limit": "Against measurements of liquid metals on crystals with a gap, this method's works of separation did worse than predicting no change. They are those of ideal, clean faces, and can be many times the measured ones, above all on diamond, SiC and nitrides.", "warnings": ["Nothing tests whether the two crystals would react, or whether this interface could be grown. Other faces, endings or oxygen contents can give very different values."], "substrate": {"formula": "SnS2", "space_group": "P-3m1", "lattice_lengths_A": [3.664, 3.664, 5.928], "face": "(0001)", "cells_in_the_ending": 1, "outer_planes_before_relaxing": "S, Sn at 1.5 Å, S at 2.9 Å", "hse06_gap_eV": 2.28, "r2scan_rvv10_gap_without_spin_orbit_coupling_eV": 1.69, "spin_orbit_coupling_included": true, "bare_ionisation_energy_eV": 7.31, "bare_electron_affinity_eV": 5.03}, "film": {"formula": "MgAu", "space_group": "Pm-3m", "lattice_lengths_A": [3.253, 3.253, 3.253], "face": "(110)", "cells_in_the_ending": 1, "outer_planes_before_relaxing": "MgAu, MgAu at 2.3 Å", "note": "The lattice lengths are the unstrained crystal's, and the bare levels the strained film's.", "bare_work_function_eV": 4.23}, "fit": "4 cells of MgAu(110) on 5 of SnS₂(0001), with [001] along [1-100], in 58.1 Å² and 100 atoms; the film is strained by −0.5% and −2.5% in the plane and +1.6% along its normal", "values": {"electron_barrier_eV": 0.38, "hole_barrier_eV": 1.91, "work_of_separation_J_per_m2": 0.89, "shortest_distance_across_A": 2.53, "interface_dipole_eV": -1.17}, "standard_errors": {}, "definitions": {"electron_barrier_eV": "The substrate's conduction edge less the Fermi level.", "hole_barrier_eV": "The Fermi level less the substrate's valence edge.", "work_of_separation_J_per_m2": "The energy to part the interface into two relaxed slabs, with the film still strained.", "shortest_distance_across_A": "The shortest distance between an atom of the substrate and one of the film.", "interface_dipole_eV": "How far joining raises the film's levels against the substrate's, from where a common vacuum level puts them."}, "search": ["the learned potential PET-MAD, with D3's dispersion, relaxed 32 placings, and has a work of separation of 1.18 J/m² for this one", "SnS₂ ends, before relaxing and in one cell of its face, in S, Sn at 1.5 Å, S at 2.9 Å", "MgAu ends, before relaxing and in one cell of its face, in MgAu, MgAu at 2.3 Å"], "other_endings": [], "bonding": "shortest distance across 2.53 Å (Mg–S, the film's atom first); contacts within 1.17 times their covalent radii and 0.7 Å of both atoms' shortest: Mg–S 13.8 per nm² at 2.53–2.57 Å, Au–S 5.2 per nm² at 2.53–2.56 Å", "structure": {"cell_A": [[0.0, 6.346, 0.0], [-9.16, -3.173, 0.0], [0.0, 0.0, 46.08]], "symbols": "S Sn S S Sn S S Sn S S Sn S S Sn S S Sn S S Sn S S Sn S S Sn S S Sn S S Sn S S Sn S S Sn S S Sn S S Sn S S Sn S S Sn S S Sn S S Sn S S Sn S Mg Au Mg Au Mg Au Mg Au Mg Au Mg Au Mg Au Mg Au Mg Au Mg Au Mg Au Mg Au Mg Au Mg Au Mg Au Mg Au Mg Au Mg Au Mg Au Mg Au", "substrate_atoms": 60, "positions_from_the_learned_potential_A": [[-5.49, 1.06, 6.81], [-7.33, 0.0, 8.28], [-7.33, 2.12, 9.74], [-5.5, 1.06, 12.74], [-7.33, 0.0, 14.2], [-7.33, 2.12, 15.67], [-5.5, 1.06, 18.67], [-7.33, 0.0, 20.13], [-7.33, 2.12, 21.59], [-5.53, 1.05, 24.53], [-7.33, 0.05, 26.0], [-7.32, 2.16, 27.55], [-1.83, 1.06, 6.81], [-3.66, 0.0, 8.28], [-3.66, 2.12, 9.74], [-1.83, 1.06, 12.74], [-3.66, 0.0, 14.2], [-3.66, 2.12, 15.67], [-1.83, 1.06, 18.67], [-3.66, 0.0, 20.13], [-3.66, 2.12, 21.59], [-1.78, 1.05, 24.46], [-3.63, -0.02, 25.96], [-3.9, 2.27, 27.87], [-3.66, 4.23, 6.81], [-5.49, 3.18, 8.28], [-5.5, -1.05, 9.74], [-3.66, 4.23, 12.74], [-5.5, 3.17, 14.2], [-5.5, -1.06, 15.67], [-3.66, 4.23, 18.67], [-5.5, 3.17, 20.13], [-5.5, -1.06, 21.59], [-3.72, 4.22, 24.46], [-5.47, 3.16, 25.92], [-5.58, -1.01, 27.7], [-7.33, -2.11, 6.81], [-9.16, -3.17, 8.28], [-0.0, 2.12, 9.74], [-7.33, -2.12, 12.74], [0.0, 0.0, 14.2], [0.0, 2.12, 15.67], [-7.33, -2.12, 18.67], [0.0, 0.0, 20.13], [0.0, 2.12, 21.59], [-7.33, -2.06, 24.57], [-0.02, 6.34, 25.92], [-9.05, -1.01, 27.71], [-9.16, 1.06, 6.81], [-1.83, 3.18, 8.28], [-1.83, 5.29, 9.74], [0.0, 4.23, 12.74], [-1.83, 3.17, 14.2], [-1.83, 5.29, 15.67], [0.0, 4.23, 18.67], [-1.83, 3.17, 20.13], [-1.83, 5.29, 21.59], [-9.12, 1.05, 24.53], [-1.86, 3.16, 25.97], [-1.59, 5.46, 27.87], [-5.06, 3.79, 39.27], [-2.77, 2.2, 39.1], [-2.76, 3.79, 36.86], [-5.05, 2.2, 36.87], [-5.05, 3.79, 34.54], [-2.76, 2.2, 34.54], [-2.76, 3.79, 32.32], [-5.04, 2.19, 32.03], [-5.04, 3.78, 29.62], [-2.67, 2.21, 30.17], [-0.48, 3.79, 39.27], [-7.35, -0.97, 39.1], [-7.34, 0.62, 36.86], [-0.47, 2.2, 36.87], [-0.47, 3.79, 34.54], [-7.34, -0.97, 34.54], [-7.33, 0.61, 32.29], [-0.46, 2.23, 32.02], [-0.46, 3.84, 29.53], [-7.33, -0.97, 30.12], [-5.06, 0.62, 39.27], [-2.77, 5.38, 39.1], [-2.76, 0.62, 36.86], [-5.05, -0.97, 36.87], [-5.05, 0.62, 34.54], [-2.76, 5.38, 34.54], [-2.74, 0.62, 32.32], [-5.04, -0.94, 32.02], [-5.03, 0.66, 29.54], [-2.82, -0.97, 30.17], [-0.48, 0.62, 39.27], [-7.35, 2.2, 39.1], [-7.34, 3.79, 36.86], [-0.47, 5.38, 36.87], [-0.47, 0.62, 34.54], [-7.34, 2.2, 34.54], [-7.33, 3.8, 32.29], [-0.46, 5.36, 32.04], [-0.46, 0.6, 29.63], [-7.33, 2.19, 30.13]], "relaxed_positions_A": [[-5.49, 1.06, 6.81], [-7.33, 0.0, 8.28], [-7.33, 2.12, 9.74], [-5.5, 1.06, 12.74], [-7.33, 0.0, 14.2], [-7.33, 2.12, 15.67], [-5.5, 1.06, 18.67], [-7.33, 0.0, 20.13], [-7.33, 2.12, 21.59], [-5.55, 1.05, 24.58], [-7.33, 0.04, 26.07], [-7.34, 2.17, 27.59], [-1.83, 1.06, 6.81], [-3.66, 0.0, 8.28], [-3.66, 2.12, 9.74], [-1.83, 1.06, 12.74], [-3.66, 0.0, 14.2], [-3.66, 2.12, 15.67], [-1.83, 1.06, 18.67], [-3.66, 0.0, 20.13], [-3.66, 2.12, 21.59], [-1.77, 1.05, 24.46], [-3.62, -0.02, 25.98], [-3.89, 2.27, 27.95], [-3.66, 4.23, 6.81], [-5.49, 3.18, 8.28], [-5.5, -1.05, 9.74], [-3.66, 4.23, 12.74], [-5.5, 3.17, 14.2], [-5.5, -1.06, 15.67], [-3.66, 4.23, 18.67], [-5.5, 3.17, 20.13], [-5.5, -1.06, 21.59], [-3.73, 4.22, 24.47], [-5.48, 3.17, 25.97], [-5.59, -1.01, 27.72], [-7.33, -2.11, 6.81], [-9.16, -3.17, 8.28], [-0.0, 2.12, 9.74], [-7.33, -2.12, 12.74], [0.0, 0.0, 14.2], [0.0, 2.12, 15.67], [-7.33, -2.12, 18.67], [0.0, 0.0, 20.13], [0.0, 2.12, 21.59], [-7.33, -2.07, 24.62], [-0.03, 6.34, 25.96], [-9.09, -1.03, 27.7], [-9.16, 1.06, 6.81], [-1.83, 3.18, 8.28], [-1.83, 5.29, 9.74], [0.0, 4.23, 12.74], [-1.83, 3.17, 14.2], [-1.83, 5.29, 15.67], [0.0, 4.23, 18.67], [-1.83, 3.17, 20.13], [-1.83, 5.29, 21.59], [-9.13, 1.04, 24.58], [-1.88, 3.14, 25.98], [-1.62, 5.42, 27.95], [-5.04, 3.8, 39.3], [-2.76, 2.21, 39.14], [-2.75, 3.8, 36.9], [-5.04, 2.21, 36.91], [-5.03, 3.8, 34.58], [-2.74, 2.21, 34.58], [-2.75, 3.8, 32.35], [-5.03, 2.19, 32.06], [-5.05, 3.78, 29.65], [-2.63, 2.21, 30.19], [-0.46, 3.8, 39.3], [-7.34, -0.96, 39.14], [-7.33, 0.62, 36.9], [-0.46, 2.21, 36.91], [-0.45, 3.8, 34.58], [-7.32, -0.96, 34.58], [-7.33, 0.63, 32.33], [-0.46, 2.21, 32.11], [-0.46, 3.82, 29.54], [-7.33, -0.91, 30.15], [-5.04, 0.63, 39.3], [-2.76, 5.38, 39.14], [-2.75, 0.62, 36.9], [-5.04, -0.96, 36.91], [-5.03, 0.62, 34.58], [-2.74, 5.38, 34.58], [-2.74, 0.62, 32.35], [-5.03, -0.95, 32.1], [-5.04, 0.65, 29.54], [-2.86, -0.95, 30.18], [-0.46, 0.63, 39.3], [-7.34, 2.21, 39.14], [-7.33, 3.8, 36.9], [-0.46, 5.38, 36.91], [-0.45, 0.62, 34.58], [-7.32, 2.21, 34.58], [-7.32, 3.79, 32.3], [-0.45, 5.37, 32.06], [-0.44, 0.6, 29.63], [-7.33, 2.18, 30.12]], "largest_force_eV_per_A": 0.017}, "run_times": ["structure search with the learned potential PET-MAD and D3 (100 atoms): 150 s on 16 vCPUs (AMD EPYC).", "r²SCAN+rVV10 potentials and edges of a bulk crystal in our DFT code (3 atoms): 4 s on 16 vCPUs (AMD EPYC).", "HSE06 band edges of a bulk crystal in our DFT code (3 atoms): 7 s on 16 vCPUs (Intel Xeon).", "r²SCAN+rVV10 relaxation of a slab in our DFT code, 3 runs (40 to 100 atoms): 24 to 313 s each on 16 vCPUs (AMD EPYC, Intel Xeon).", "r²SCAN+rVV10 single point of a slab in our DFT code, 3 runs (40 to 100 atoms): 35 to 240 s each on 16 vCPUs (AMD EPYC, Intel Xeon)."]}